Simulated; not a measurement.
{"film": "amorphous In–Ga–Zn oxide (In:Ga:Zn = 2:1:2)", "defect": "two H in an oxygen vacancy", "series": "Pairs of H in oxygen vacancies in amorphous In–Ga–Zn oxide (In:Ga:Zn = 2:1:2), from site to site", "method": "Plane-wave PAW DFT in our DFT code, at the one k-point (¼, ¼, ¼) and at the film's own fixed lattice. r²SCAN found the structures, with the middle of a smooth cutoff at 330 eV in the searches and then at 540 eV. HSE06, DD-PBE0 and HISS are single points at those structures, at 510 eV. DD-PBE0 has 1/ε∞ = 0.265 of exact exchange, by the film's calculated ε∞, and HISS is a double range-separated hybrid. An even number of electrons was relaxed without spin, and then tested for a lower magnetic state in r²SCAN, but in the hybrids only at saddles with a narrow gap. \"HSE06, relaxed\" is no single point, but has each structure converged again in HSE06. At each charge DFT relaxed starting structures about the site, and for a full shell that stayed there a learned potential proposed more. The lowest form at the site was taken, which needn't be the lowest in the cell. Where hops were searched, it then settled, step by step, into any lower minimum that it reaches with its electrons kept, either over less than 0.2 eV or, if that minimum is no hop away, by a way no higher than its lowest hop. Values are for the settled form unless they say otherwise. At charge 0 only forms with both H on metals were searched, and others may lie lower. At +2, which was searched less widely, the pair is H₂, or one H on metal with a hydroxyl near it. A hop moves an O or H by over 1.5 Å to another site, or changes what an H is bonded to. It keeps any trapped electrons at every minimum and saddle on its way, and in r²SCAN has a barrier back of at least 0.15 eV. Its barrier is r²SCAN's highest saddle over the start, with no zero-point energy or correction for images. Where it has several, those within 0.1 eV of that one were tested too, and some lower ones, as where its prefactor is large. Its rate adds the waiting time over any of them that lengthens the wait by a quarter or more in some method. An untested one may still be the slowest. A rate is along that one way, and counts no time in any minimum but the start. A hop's end may fall further. A single hop may be undone, so these aren't the activation energies of diffusion. Climbing-image nudged elastic bands (NEBs) ran towards the likeliest neighbouring minima. A saddle was sought at each hump, and any that converged was relaxed down both sides, until saddles, or NEBs with no hump, joined the two ends, or a few rounds had run. The lowest hops found are given, with each sort of end in turn. Rates are from harmonic transition-state theory with quantum modes and no thermal expansion, times Skodje and Truhlar's tunnelling factor for a parabolic barrier. A prefactor is one saddle's rate divided by exp(−barrier/kT), so it includes the zero-point energy, which the barrier leaves out. Every method's rate has r²SCAN's prefactor, in which any other mode within 15 cm⁻¹ of zero counts as 15. The modes are the whole cell's, at the lower cutoff. Structures and charges are r²SCAN's. In, Ga and Zn count as bonded to O within 2.65, 2.35 and 2.5 Å, and to H within 2.45, 2.2 and 2.25. A bond to O is broken or made if it passes that by 0.15 Å on both sides. Coordinates are in Å from the O, the vacant site, the H or the middle of two H.", "film's_making": "The film is modelled by 7 cubic, periodic and stoichiometric cells of 161 atoms, with no surface and no hydrogen of their own. A learned potential cooled each from a melt, at 10 K/ps from 1,900 to 700 K, at no pressure. 1 more of this film's cells was dropped for beginning to crystallise. r²SCAN relaxed the cells to zero pressure, though a cube keeps a shear stress of about 1 GPa, and aged them: it put a vacancy (neutral, and +2) or a proton at each O, or a hydride beside each metal atom, relaxed, undid that and relaxed again, and kept any form that was over 0.04 eV lower with no O–O or metal–metal bond. A wider search can still find lower ones. A sputtered or ALD film isn't made so, and its structure may differ.", "known_errors": "At 34 sites r²SCAN's search was repeated with twice the effort and another seed. Of their 50 lowest barriers, 37 stayed within 0.05 eV. The rest moved by a median of 24%, and three several-fold, mostly as the defect began in another form. At the full cutoff and with opposite finite differences, 12 hops' r²SCAN prefactors moved by 0.08 of a decade (root mean square; 20%), but the harmonic approximation itself wasn't tested. Converged again in cells eight times as large, in r²SCAN at the lower cutoff, 61 barriers moved by 0.10 eV (root mean square; 12% of their mean), and most where the defect rearranges the film widely. Nine more had saddles whose filled level lay over r²SCAN's conduction edge or within 0.3 eV of it, and at least four of those ionised. Even with their electrons kept at the defect, the nine fell by 25% on average (17% in HSE06 at those structures), and two by over 75%. At the same structures, 31 r²SCAN barriers differed in VASP by 0.05 eV (root mean square; 6%). Against the RPA at the same structures, 36 barriers of defects with H were on average 12% lower in r²SCAN, and 7 to 8% in HSE06 and DD-PBE0, while HISS's scattered by 12%. For 24 of bare vacancies, the root mean square difference was 5% in HSE06 and DD-PBE0, 10% in r²SCAN and 14% in HISS.", "lab_check": "We found no measured barrier or rate that is known to be this defect's, so these values are unchecked. Models of films' anneals and transistors' drift that were built on like calculations have missed their tests against measurements.", "cell": {"atoms": "In28 Ga14 Zn28 O91", "side_Å": 12.62, "film's_density_g/cm³": 6.03}, "site": "cell 3, site 116 (In3Ga), an O that was chosen at random, apart from its cell's others", "charges": [{"charge": "0", "start": {"vacant_O_site_in_the_perfect_film": {"its_metals_(and_how_many_O_each_has)": "Ga at 1.82 Å (4 O), In at 2.17 Å (5 O), In at 2.27 Å (5 O), In at 2.31 Å (6 O)", "Bader_charge_e": -1.29, "electron's_potential_energy_over_the_mean_at_O_eV": -0.49}, "hydrogen_is": "two H on metals", "hydrogen": [{"nearest_O_Å": 2.466, "its_metals": "In at 1.87 Å (4 O), In at 1.88 Å (5 O)", "other_H_Å": 2.079, "Bader_charge_e": -0.45}, {"nearest_O_Å": 2.702, "its_metals": "Ga at 1.53 Å (3 O)", "other_H_Å": 2.079, "Bader_charge_e": -0.41}]}, "search": "31 relaxations at neighbouring places, 22 NEBs and 25 saddles", "ionising": "It can give electrons to the conduction band, as it becomes one H on metal and a hydroxyl. In r²SCAN the lowest such way found has its top 0.99 eV over the start. That is only an upper bound, and has no rate, since the band lies well over its true edge at this k-point.", "hops": [{"hop": "H moves among the metals", "saddles_on_the_way": 2, "at_the_highest": "a rearrangement on the way", "H_moves_Å": [1.67, 2.15], "film's_change": {"furthest_move": "O by 1.72 Å", "move_over_0.5_Å": "3 O, 1 Zn and 1 In", "bonds_broken": "1 In–O and 2 Zn–O", "bonds_made": "1 In–O and 2 Zn–O"}, "saddle": {"its_unstable_mode_moves_most": "H", "hydrogen": [{"nearest_O_Å": 2.501, "its_metals": "Ga at 1.59 Å (3 O), In at 2.03 Å (5 O)", "other_H_Å": 2.256, "Bader_charge_e": -0.46}, {"nearest_O_Å": 2.439, "its_metals": "Zn at 1.78 Å (4 O), Ga at 2.01 Å (3 O), In at 2.28 Å (4 O)", "other_H_Å": 2.256, "Bader_charge_e": -0.5}], "atoms_within_3.5_Å_of_the_moving_H_xyz": "H 0.00 0.00 0.00; Zn -1.19 -1.14 0.67; Ga -0.15 1.61 -1.19; H 0.88 2.07 -0.08; In 2.20 -0.45 0.44; O 1.08 -0.28 2.17; O -0.53 0.24 -2.40; O -0.40 -2.45 -0.69; O -1.83 0.37 1.93; O 2.28 -0.42 -1.56; In 0.07 1.56 2.44; In 0.71 -1.57 -2.39; O -1.95 2.08 -0.77; O -2.96 -0.90 -0.47; Ga -2.52 1.88 1.07", "imaginary_wavenumber_cm⁻¹": 105}, "end": {"hydrogen_is": "two H on metals", "hydrogen": [{"nearest_O_Å": 2.401, "its_metals": "Ga at 1.55 Å (3 O)", "other_H_Å": 2.514, "Bader_charge_e": -0.43}, {"nearest_O_Å": 2.404, "its_metals": "Zn at 1.72 Å (4 O), In at 1.85 Å (4 O)", "other_H_Å": 2.514, "Bader_charge_e": -0.44}]}, "end_over_the_start_eV": {"r²SCAN": 0.29, "HSE06": 0.21, "DD-PBE0": 0.19, "HISS": 0.1, "HSE06, relaxed": 0.22}, "barrier_eV": {"r²SCAN": 0.6, "HSE06": 0.53, "DD-PBE0": 0.53, "HISS": 0.5, "HSE06, relaxed": 0.55}, "barrier's_range_across_methods": {"eV": 0.1, "percent_of_their_mean": 19}, "zero-point_change_eV": 0.0, "other_saddles_that_slow_it": [{"over_r²SCAN's_highest_eV": {"r²SCAN": -0.01, "HSE06": 0.01, "DD-PBE0": 0.01, "HISS": 0.03}, "imaginary_wavenumber_cm⁻¹": 137, "zero-point_change_eV": -0.02, "prefactor_THz": {"100 °C": 6.3, "250 °C": 5.5, "400 °C": 5.1}}], "rates": {"100 °C": {"prefactor_THz": 1.1, "log10_of_the_rate_per_second": {"r²SCAN": 3.8, "HSE06": 4.8, "DD-PBE0": 4.8, "HISS": 5.1, "HSE06, relaxed": 4.5}, "range_in_decades": 1.3, "H's_rate_over_D's": 1.2}, "250 °C": {"prefactor_THz": 0.98, "log10_of_the_rate_per_second": {"r²SCAN": 6.1, "HSE06": 6.8, "DD-PBE0": 6.8, "HISS": 7.0, "HSE06, relaxed": 6.6}, "range_in_decades": 0.9, "H's_rate_over_D's": 1.2}, "400 °C": {"prefactor_THz": 0.92, "log10_of_the_rate_per_second": {"r²SCAN": 7.4, "HSE06": 7.9, "DD-PBE0": 7.9, "HISS": 8.1, "HSE06, relaxed": 7.8}, "range_in_decades": 0.7, "H's_rate_over_D's": 1.1}}, "notes": ["Its rates, and H's over D's (in r²SCAN), count the other saddle given too, while the barrier and the prefactor beside them are those of r²SCAN's highest alone. A height over it is from single points at both saddles, as the search left them, with spin tested only at a narrow gap. Relaxed HSE06 takes HSE06's."]}, {"hop": "from two H on metals to one H on metal and a hydroxyl", "saddles_on_the_way": 1, "H_moves_Å": [0.55, 3.26], "film's_change": {"furthest_move": "Zn by 1.02 Å", "move_over_0.5_Å": "1 Zn and 1 O", "bonds_broken": "1 Zn–O", "bonds_made": "1 Zn–O"}, "saddle": {"its_unstable_mode_moves_most": "H", "hydrogen": [{"nearest_O_Å": 2.496, "its_metals": "In at 1.83 Å (5 O), In at 1.90 Å (5 O)", "other_H_Å": 2.469, "Bader_charge_e": -0.45}, {"nearest_O_Å": 1.347, "next_O_Å": 2.61, "between_those_O_Å": 3.29, "nearest_O's_metals": "Zn at 2.00 Å (4 O), In at 2.20 Å (5 O), In at 2.22 Å (6 O)", "its_metals": "Ga at 1.75 Å (3 O), In at 2.38 Å (5 O)", "other_H_Å": 2.469, "Bader_charge_e": 0.1}], "atoms_within_3.5_Å_of_the_moving_H_xyz": "H 0.00 0.00 0.00; O 1.19 0.63 -0.03; Ga -1.71 -0.21 -0.31; In 0.10 1.98 1.32; H -0.50 0.52 2.36; O -1.52 1.03 -1.85; O 0.58 -2.56 -0.44; Zn 2.70 -0.58 0.45; In 0.69 -2.42 1.54; Zn 0.06 0.93 -2.93; O -2.21 -1.69 -1.41; O -1.68 2.59 0.53; In 2.58 2.18 -0.81", "imaginary_wavenumber_cm⁻¹": 1229}, "end": {"hydrogen_is": "one H on metal and a hydroxyl", "hydrogen": [{"nearest_O_Å": 2.383, "its_metals": "In at 1.82 Å (5 O), In at 1.95 Å (4 O), Zn at 2.00 Å (4 O)", "other_H_Å": 4.461, "Bader_charge_e": -0.45}, {"nearest_O_Å": 1.014, "next_O_Å": 1.6, "between_those_O_Å": 2.58, "nearest_O's_metals": "Zn at 2.03 Å (4 O), In at 2.17 Å (6 O), In at 2.21 Å (4 O)", "other_H_Å": 4.461, "Bader_charge_e": 0.62}], "trapped_electrons": {"of_the_highest_filled_level": "Ga with 3 O has 30% (and gains 0.92 e), In with 4 O has 6% (and gains 0.24 e)", "closest_of_those_metals": "Ga–In at 2.78 Å, against 3.16 in the perfect film"}}, "end_over_the_start_eV": {"r²SCAN": 0.32, "HSE06": 0.28, "DD-PBE0": 0.31, "HISS": 0.45, "HSE06, relaxed": 0.28}, "barrier_eV": {"r²SCAN": 1.11, "HSE06": 1.16, "DD-PBE0": 1.19, "HISS": 1.36, "HSE06, relaxed": 1.17}, "barrier's_range_across_methods": {"eV": 0.25, "percent_of_their_mean": 21}, "zero-point_change_eV": -0.08, "rates": {"100 °C": {"prefactor_THz": 350.0, "log10_of_the_rate_per_second": {"r²SCAN": -0.5, "HSE06": -1.2, "DD-PBE0": -1.6, "HISS": -3.9, "HSE06, relaxed": -1.3}, "range_in_decades": 3.4, "H's_rate_over_D's": 4.0}, "250 °C": {"prefactor_THz": 110.0, "log10_of_the_rate_per_second": {"r²SCAN": 3.3, "HSE06": 2.8, "DD-PBE0": 2.5, "HISS": 0.9, "HSE06, relaxed": 2.7}, "range_in_decades": 2.4, "H's_rate_over_D's": 2.3}, "400 °C": {"prefactor_THz": 67.0, "log10_of_the_rate_per_second": {"r²SCAN": 5.5, "HSE06": 5.1, "DD-PBE0": 4.9, "HISS": 3.6, "HSE06, relaxed": 5.1}, "range_in_decades": 1.9, "H's_rate_over_D's": 1.9}}, "notes": ["At the end, in r²SCAN, the highest filled level lies over the conduction edge or within 0.3 eV of it, so in a larger cell the band may take its electrons."]}, {"hop": "from two H on metals to H₂", "saddles_on_the_way": 1, "H_moves_Å": [1.46, 1.64], "film's_change": {"furthest_move": "O by 0.60 Å", "move_over_0.5_Å": "1 O", "bonds_broken": "1 Zn–O"}, "saddle": {"its_unstable_mode_moves_most": "H", "hydrogen": [{"nearest_O_Å": 2.29, "its_metals": "In at 2.07 Å (5 O), In at 2.33 Å (5 O)", "other_H_Å": 0.844, "Bader_charge_e": -0.21}, {"nearest_O_Å": 2.696, "its_metals": "Ga at 2.15 Å (3 O), In at 2.29 Å (5 O), In at 2.42 Å (5 O)", "other_H_Å": 0.844, "Bader_charge_e": 0.01}], "atoms_within_3.5_Å_of_the_moving_H_xyz": "H 0.00 0.00 0.00; H -0.43 -0.39 -0.62; In 0.34 1.72 -1.09; O 0.53 -0.50 2.17; In -1.56 -0.97 1.44; Zn 0.46 1.54 2.01; O 1.76 1.85 0.42; O 1.40 0.38 -2.45; O -2.84 0.53 0.57; Ga -1.69 -0.93 -2.27; In 0.67 -2.86 -0.77; Zn 2.25 -1.19 1.68; O -0.83 2.75 1.04; O -0.70 -2.86 0.82; O 2.44 -1.89 -0.20; O -1.51 2.14 -1.74; Zn 2.73 -1.02 -1.90", "imaginary_wavenumber_cm⁻¹": 344}, "end": {"hydrogen_is": "H₂", "hydrogen": [{"nearest_O_Å": 2.149, "its_metals": "Zn at 2.25 Å (4 O), In at 2.41 Å (4 O)", "other_H_Å": 0.758, "Bader_charge_e": 0.01}, {"nearest_O_Å": 2.618, "its_metals": "In at 2.24 Å (4 O), In at 2.32 Å (4 O)", "other_H_Å": 0.758, "Bader_charge_e": -0.12}], "trapped_electrons": {"of_the_highest_filled_level": "Ga with 3 O has 28% (and gains 0.89 e), In with 4 O has 6% (and gains 0.22 e)", "closest_of_those_metals": "Ga–In at 2.81 Å, against 3.16 in the perfect film"}}, "end_over_the_start_eV": {"r²SCAN": 1.29, "HSE06": 1.37, "DD-PBE0": 1.4, "HISS": 1.62, "HSE06, relaxed": 1.37}, "barrier_eV": {"r²SCAN": 1.48, "HSE06": 1.6, "DD-PBE0": 1.63, "HISS": 1.84, "HSE06, relaxed": 1.6}, "barrier's_range_across_methods": {"eV": 0.36, "percent_of_their_mean": 22}, "zero-point_change_eV": -0.04, "rates": {"100 °C": {"prefactor_THz": 170.0, "log10_of_the_rate_per_second": {"HSE06": -7.3, "DD-PBE0": -7.8, "HISS": -10.7, "HSE06, relaxed": -7.4}, "range_in_decades": 3.4, "H's_rate_over_D's": 1.2}, "250 °C": {"prefactor_THz": 160.0, "log10_of_the_rate_per_second": {"HSE06": -1.2, "DD-PBE0": -1.5, "HISS": -3.6, "HSE06, relaxed": -1.2}, "range_in_decades": 2.4, "H's_rate_over_D's": 1.2}, "400 °C": {"prefactor_THz": 160.0, "log10_of_the_rate_per_second": {"HSE06": 2.3, "DD-PBE0": 2.0, "HISS": 0.4, "HSE06, relaxed": 2.2}, "range_in_decades": 1.9, "H's_rate_over_D's": 1.3}}, "notes": ["At the saddle, in r²SCAN, the highest filled level lies over the conduction edge or within 0.3 eV of it, so in a larger cell the band may take its electrons."]}]}], "note_on_the_runs": "A run of rough relaxations has up to four, with the time of all and the steps of the longest.", "run_times": ["rough r²SCAN relaxations of a search, in our DFT code, 8 runs (162 atoms): 327 to 676 s each on 8 vCPUs (AMD EPYC).", "rough r²SCAN bands, with their saddles and descents, in our DFT code, 22 runs (162 atoms): 119 to 2,546 s each on 8 vCPUs (AMD EPYC).", "r²SCAN saddle search and single point, in our DFT code, 4 runs (162 atoms): 264 to 452 s each on 8 vCPUs (AMD EPYC).", "single points in HSE06, DD-PBE0, HISS, with the search for lower states, in our DFT code, 6 runs (162 atoms): 40 to 123 s each on one H200.", "HSE06 saddle search and single point, in our DFT code, 3 runs (162 atoms): 28 to 36 s each on one H200.", "r²SCAN relaxation and single point, in our DFT code, 3 runs (162 atoms): 217 to 239 s each on 8 vCPUs (AMD EPYC).", "HSE06 relaxation and single point, in our DFT code, 3 runs (162 atoms): 28 to 30 s each on one H200.", "the whole cell's rough r²SCAN force constants, by finite differences, in our DFT code, 4 runs (162 atoms): 157 to 188 s each on one H200.", "the whole cell's rough r²SCAN force constants, by finite differences, in our DFT code (162 atoms): 175 s on one H100.", "single points in r²SCAN, HSE06, DD-PBE0, HISS, with the search for lower states, in our DFT code, 2 runs (162 atoms): 39 to 43 s each on one H100."]}